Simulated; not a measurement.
{"series": "Adsorption of SiH2Cl2 on hydroxylated crystalline oxides", "what_changes": "the oxide", "about": "These values are gathered from the members' own records, and the series may have further members that aren't given here. A pair of members is compared in the methods that have both. The methods disagree on it if two put it in opposite orders, each by more than any stated margin, and it's otherwise too close to tell if one is within that margin. Signs are counted likewise. A percentage is null where the mean size is within the margin. Agreement between methods doesn't show that they're right.", "quantities": [{"quantity": "adsorption energy, in eV", "methods_and_checks": ["Plane-wave PAW DFT, with one adsorbate in a periodic slab's cell. A learned potential proposed the poses, r²SCAN+rVV10 relaxed the best, and the other functionals took its lowest structure, which they relaxed again on metals and left as it was elsewhere, so another form may be lower in them. Each value is for the lowest structure found in which the adsorbate stays whole, counted from the clean slab and the free adsorbate, and is negative for binding. A member that reacted in every start, or in effect in its lowest structure, is missing. Reactions weren't searched for and no barrier was calculated, so a member with no remark on a lower product may be only metastable too. Members can also differ in their cell, as each one's coverage shows, and unlike surfaces in their slab's thickness and in how fully they're ended."], "members": [{"member": "hydroxylated MgO(111), with 13.1 bridging OH per nm²", "note": "1.1 per nm²; Si bonded to the surface's O at 1.70 Å, hydrogen-bonded, with 1 Mg–O bond of the slab opened; the search also met a lower product of a reaction, at -1.00 eV in r²SCAN+rVV10; its class is unchecked against measurements", "r²SCAN+rVV10": -0.84, "rev-vdW-DF2": -0.82, "RPBE-D3": -1.0, "HSE06-D3": -1.14, "ωB97M-V": -0.81}, {"member": "hydroxylated α-Al₂O₃(0001), with 15.3 bridging OH per nm²", "note": "0.7 per nm²; Si bonded to the surface's O at 1.74 Å, hydrogen-bonded, with 1 Al–O bond of the slab opened; its class is unchecked against measurements", "r²SCAN+rVV10": -0.57, "rev-vdW-DF2": -0.52, "RPBE-D3": -0.51, "HSE06-D3": -0.73, "ωB97M-V": -0.55}, {"member": "hydroxylated anatase TiO₂(001), with 4.7 terminal OH per nm²", "note": "0.8 per nm²; Cl bonded to the surface's Ti at 2.43 Å, hydrogen-bonded, with 1 Si–Cl bond much stretched; its class is unchecked against measurements; its own record has a doubt", "r²SCAN+rVV10": -0.82, "rev-vdW-DF2": -0.52, "RPBE-D3": -0.35, "HSE06-D3": -0.89, "ωB97M-V": -0.82}, {"member": "hydroxylated wurtzite ZnO(0001), with 5.6 bridging OH per nm²", "note": "0.9 per nm²; Si bonded to the surface's O at 1.72 Å, hydrogen-bonded, with 3 Zn–O bonds of the slab opened; the search also met a lower product of a reaction, at -3.22 eV in r²SCAN+rVV10; its class is unchecked against measurements", "r²SCAN+rVV10": -1.72, "rev-vdW-DF2": -1.51, "RPBE-D3": -1.57, "HSE06-D3": -1.9, "ωB97M-V": -1.63}, {"member": "hydroxylated β-Ga₂O₃(010), with 5.8 terminal OH and 5.8 bridging OH per nm²", "note": "0.7 per nm²; Si bonded to the surface's O at 1.77 Å, hydrogen-bonded, with 2 O–H bonds of the slab opened; counted from a metastable form of the clean slab; the search also met a lower product of a reaction, at -1.74 eV in r²SCAN+rVV10; its class is unchecked against measurements", "r²SCAN+rVV10": -1.03, "rev-vdW-DF2": -0.72, "RPBE-D3": -0.48, "HSE06-D3": -1.09, "ωB97M-V": -0.89}, {"member": "hydroxylated monoclinic ZrO₂(-111), with 4.5 bridging OH per nm²", "note": "0.8 per nm²; Si bonded to the surface's O at 1.79 Å, hydrogen-bonded, with 1 Zr–O bond of the slab opened; the search also met a lower product of a reaction, at -1.94 eV in r²SCAN+rVV10; its class is unchecked against measurements", "r²SCAN+rVV10": -1.85, "rev-vdW-DF2": -1.5, "RPBE-D3": -1.36, "HSE06-D3": -2.18, "ωB97M-V": -1.9}, {"member": "hydroxylated bixbyite In₂O₃(111), with 3.4 bridging OH per nm²", "note": "0.6 per nm²; Si bonded to the surface's O at 1.64 Å, hydrogen-bonded, with 1 In–O bond of the slab opened; its class is unchecked against measurements; its own record has a doubt", "r²SCAN+rVV10": -1.71, "rev-vdW-DF2": -1.39, "RPBE-D3": -1.28, "HSE06-D3": -1.87, "ωB97M-V": -1.72}, {"member": "hydroxylated rutile SnO₂(110), with 4.7 terminal OH and 4.7 bridging OH per nm²", "note": "0.8 per nm²; no bond to the surface; its class is unchecked against measurements", "r²SCAN+rVV10": -0.44, "rev-vdW-DF2": -0.35, "RPBE-D3": -0.38, "HSE06-D3": -0.52, "ωB97M-V": -0.47}, {"member": "hydroxylated hexagonal La₂O₃(0001), with 10.0 OH per nm²", "note": "0.8 per nm²; Si bonded to the surface's O at 1.64 Å, hydrogen-bonded, with 1 Si–Cl bond much stretched, with 2 La–O bonds of the slab opened; counted from a metastable form of the clean slab; the search also met a lower product of a reaction, at -3.37 eV in r²SCAN+rVV10; its class is unchecked against measurements; its own record has a doubt", "r²SCAN+rVV10": -2.05, "rev-vdW-DF2": -1.82, "RPBE-D3": -1.75, "HSE06-D3": -2.31, "ωB97M-V": -2.0}], "agreement": {"margin": 0.05, "all methods": {"on_each_member's_sign": {"agree": 9, "disagree": 0}, "on_each_pair's_order": {"agree": 29, "disagree": 4, "too_close_to_tell": 3}}, "rev-vdW-DF2 against r²SCAN+rVV10": {"on_each_member's_sign": {"agree": 9, "disagree": 0}, "on_each_pair's_order": {"agree": 31, "disagree": 1, "too_close_to_tell": 4}, "mean_difference": 0.209, "mean_absolute_difference_as_percent_of_the_mean_size": 17.0, "mean_absolute_difference_in_changes_between_members_as_percent_of_their_mean_size": 20.5}, "RPBE-D3 against r²SCAN+rVV10": {"on_each_member's_sign": {"agree": 9, "disagree": 0}, "on_each_pair's_order": {"agree": 29, "disagree": 3, "too_close_to_tell": 4}, "mean_difference": 0.261, "mean_absolute_difference_as_percent_of_the_mean_size": 24.2, "mean_absolute_difference_in_changes_between_members_as_percent_of_their_mean_size": 40.4}, "HSE06-D3 against r²SCAN+rVV10": {"on_each_member's_sign": {"agree": 9, "disagree": 0}, "on_each_pair's_order": {"agree": 33, "disagree": 0, "too_close_to_tell": 3}, "mean_difference": -0.178, "mean_absolute_difference_as_percent_of_the_mean_size": 14.5, "mean_absolute_difference_in_changes_between_members_as_percent_of_their_mean_size": 16.6}, "ωB97M-V against r²SCAN+rVV10": {"on_each_member's_sign": {"agree": 9, "disagree": 0}, "on_each_pair's_order": {"agree": 34, "disagree": 0, "too_close_to_tell": 2}, "mean_difference": 0.0267, "mean_absolute_difference_as_percent_of_the_mean_size": 3.8, "mean_absolute_difference_in_changes_between_members_as_percent_of_their_mean_size": 9.8}}}]}